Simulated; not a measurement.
{"series": "Adsorption of SiH2(NHtBu)2 on bixbyite In₂O₃(111)", "what_changes": "how the surface is ended", "about": "These values are gathered from the members' own records, and the series may have further members that aren't given here. A pair of members is compared in the methods that have both. The methods disagree on it if two put it in opposite orders, each by more than any stated margin, and it's otherwise too close to tell if one is within that margin. Signs are counted likewise. A percentage is null where the mean size is within the margin. Agreement between methods doesn't show that they're right.", "quantities": [{"quantity": "adsorption energy, in eV", "methods_and_checks": ["Plane-wave PAW DFT, with one adsorbate in a periodic slab's cell. A learned potential proposed the poses, r²SCAN+rVV10 relaxed the best, and the other functionals took its lowest structure, which they relaxed again on metals and left as it was elsewhere, so another form may be lower in them. Each value is for the lowest structure found in which the adsorbate stays whole, counted from the clean slab and the free adsorbate, and is negative for binding. A member that reacted in every start, or in effect in its lowest structure, is missing. Reactions weren't searched for and no barrier was calculated, so a member with no remark on a lower product may be only metastable too. Members can also differ in their cell, as each one's coverage shows, and unlike surfaces in their slab's thickness and in how fully they're ended."], "members": [{"member": "bare bixbyite In₂O₃(111)", "note": "0.6 per nm²; Si bonded to the surface's O at 1.73 Å, hydrogen-bonded; the search also met a lower product of a reaction, at -4.15 eV in r²SCAN+rVV10; that product may have a partly filled band, so its energy may depend more than usual on the coverage; its class is unchecked against measurements; its own record has a doubt", "r²SCAN+rVV10": -2.07, "rev-vdW-DF2": -1.58, "RPBE-D3": -1.45, "HSE06-D3": -2.2, "ωB97M-V": -2.13}, {"member": "fluorinated bixbyite In₂O₃(111), with 3.4 bridging F per nm²", "note": "0.6 per nm²; Si bonded to the surface's O at 1.73 Å, hydrogen-bonded; the search also met a lower product of a reaction, at -2.70 eV in r²SCAN+rVV10; that product may have a partly filled band, so its energy may depend more than usual on the coverage; its class is unchecked against measurements; its own record has a doubt", "r²SCAN+rVV10": -2.13, "rev-vdW-DF2": -1.61, "RPBE-D3": -1.41, "HSE06-D3": -2.23, "ωB97M-V": -2.1}, {"member": "hydroxylated bixbyite In₂O₃(111), with 3.4 bridging OH per nm²", "note": "0.6 per nm²; Si bonded to the surface's O at 1.73 Å, hydrogen-bonded; the search also met a lower product of a reaction, at -2.14 eV in r²SCAN+rVV10; that product may have a partly filled band, so its energy may depend more than usual on the coverage; its class is unchecked against measurements; its own record has a doubt", "r²SCAN+rVV10": -1.91, "rev-vdW-DF2": -1.39, "RPBE-D3": -1.26, "HSE06-D3": -2.05, "ωB97M-V": -1.94}], "agreement": {"margin": 0.05, "all methods": {"on_each_member's_sign": {"agree": 3, "disagree": 0}, "on_each_pair's_order": {"agree": 2, "disagree": 0, "too_close_to_tell": 1}}, "rev-vdW-DF2 against r²SCAN+rVV10": {"on_each_member's_sign": {"agree": 3, "disagree": 0}, "on_each_pair's_order": {"agree": 2, "disagree": 0, "too_close_to_tell": 1}, "mean_difference": 0.51, "mean_absolute_difference_as_percent_of_the_mean_size": 25.0, "mean_absolute_difference_in_changes_between_members_as_percent_of_their_mean_size": 13.6}, "RPBE-D3 against r²SCAN+rVV10": {"on_each_member's_sign": {"agree": 3, "disagree": 0}, "on_each_pair's_order": {"agree": 2, "disagree": 0, "too_close_to_tell": 1}, "mean_difference": 0.663, "mean_absolute_difference_as_percent_of_the_mean_size": 32.6, "mean_absolute_difference_in_changes_between_members_as_percent_of_their_mean_size": 45.5}, "HSE06-D3 against r²SCAN+rVV10": {"on_each_member's_sign": {"agree": 3, "disagree": 0}, "on_each_pair's_order": {"agree": 2, "disagree": 0, "too_close_to_tell": 1}, "mean_difference": -0.123, "mean_absolute_difference_as_percent_of_the_mean_size": 6.1, "mean_absolute_difference_in_changes_between_members_as_percent_of_their_mean_size": 18.2}, "ωB97M-V against r²SCAN+rVV10": {"on_each_member's_sign": {"agree": 3, "disagree": 0}, "on_each_pair's_order": {"agree": 2, "disagree": 0, "too_close_to_tell": 1}, "mean_difference": -0.02, "mean_absolute_difference_as_percent_of_the_mean_size": 2.0, "mean_absolute_difference_in_changes_between_members_as_percent_of_their_mean_size": 40.9}}}]}